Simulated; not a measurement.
{"material": "R-3 MgTiO₃(0001) on R-3c Ga₂O₃(0001)", "family": "junctions of semiconductors and insulators", "design": {"substrate": "Ga2O3 R-3c", "film": "MgTiO3", "fit": 1}, "method": "One abrupt interface between two stoichiometric slabs in vacuum, at 0 K, with the film strained to the substrate. Indices are on the axes of each space group's standard setting. Each crystal was relaxed beforehand in r²SCAN+rVV10 in VASP. The learned potential PET-MAD ranked its faces and endings, and with D3 chose the arrangement, and but for magnetic metals and some other magnets set the film's thinning and inner displacements and each slab's far face, which DFT holds as they are. r²SCAN+rVV10 in our DFT code (PAW, 480 eV, dipole correction) relaxed up to 6 Å on each side of the interface, and the same atoms of each slab alone, for up to three pairs of endings. The values are those of the pair with the highest work of separation less the cost of its two cuts, which is the potential's less what the bare slabs gain in DFT. Band edges are those of the unstrained bulk crystals in HSE06, plus any spin–orbit shift from r²SCAN in VASP, lined up by the atoms' potentials in each slab's middle, and followed to the interface along any field there.", "check_against_measurements": {"summary": "The valence offsets were compared with published measurements on 103 pairs, whatever face was measured, and the conduction offsets on 40, many of them derived from measured gaps. They were 0.91 and 0.93 eV off (root mean square). Half of the valence offsets were within 0.38 eV, but 19 missed by over 1 eV, and the worst by 3.9 eV. Sorted afterwards, those with a face that is said to be made neutral by a partly filled plane, or with a warning of a field, did no better than predicting no change, and those with a gap of over 6 eV were about 1.2 eV off. The work and the dipole are unchecked. About a fifth of the library was added after this comparison: most of its magnets, ordered alloys and semimetals, every crystal of over 24 atoms, and those with Pr, Nd or a noble gas.", "properties": {"valence offset": {"bar": "missed, with a mean error in a change of 0.92 eV, against a bar of 0.35 and 1.76 for predicting no change", "least_change_taken_as_resolved": "0.95 eV"}, "conduction offset": {"bar": "missed, with a mean error in a change of 0.70 eV, against a bar of 0.35 and 1.42 for predicting no change", "least_change_taken_as_resolved": "0.95 eV"}}}, "known_limit": "Our DFT code often warns that a k-mesh, which is shifted off Γ, lacks the crystal's symmetry. For 107 bulk crystals with that warning, the HSE06 gaps were within 0.1 eV of VASP's. Its effect on the slabs is untested.", "warnings": ["Nothing tests how far the two crystals would react in time, or whether this interface could be grown. Other faces, endings or oxygen contents can give very different values."], "substrate": {"formula": "Ga2O3", "space_group": "R-3c", "lattice_lengths_A": [4.985, 4.985, 13.421], "face": "(0001)", "cells_in_the_ending": 1, "outer_planes_before_relaxing": "Ga, O₃ at 0.8 Å, Ga at 1.6 Å, Ga at 2.2 Å", "on_the_relaxed_bare_face": "each element's outermost atom lies at a depth of 0.0 Å for Ga and 0.1 Å for O", "hse06_gap_eV": 4.63, "r2scan_rvv10_gap_without_spin_orbit_coupling_eV": 3.53, "spin_orbit_coupling_included": true, "bare_ionisation_energy_eV": 7.95, "bare_electron_affinity_eV": 3.31}, "film": {"formula": "MgTiO3", "space_group": "R-3", "lattice_lengths_A": [5.045, 5.045, 13.805], "face": "(0001)", "cells_in_the_ending": 1, "outer_planes_before_relaxing": "Mg, O₃ at 0.9 Å, Ti at 1.7 Å, Ti at 2.3 Å", "on_the_relaxed_bare_face": "each element's outermost atom lies at a depth of 0.0 Å for Mg, 0.3 Å for O and 1.2 Å for Ti", "note": "The lattice lengths are the unstrained crystal's, and the bare levels the strained film's.", "hse06_gap_eV": 5.27, "r2scan_rvv10_gap_without_spin_orbit_coupling_eV": 4.02, "spin_orbit_coupling_included": false, "bare_ionisation_energy_eV": 6.59, "bare_electron_affinity_eV": 1.32}, "fit": "1 cell of MgTiO₃(0001) on 1 of Ga₂O₃(0001), with [2-1-10] along [1-210], in 21.5 Å² and 80 atoms; the film is strained by −1.2% and −1.2% in the plane and +1.0% along its normal", "values": {"valence_offset_eV": -0.75, "conduction_offset_eV": -0.12, "work_of_separation_J_per_m2": 2.81, "shortest_distance_across_A": 2.07, "interface_dipole_eV": -2.11, "alignment": "between types I and II, as the two conduction edges are nearly level"}, "standard_errors": {}, "definitions": {"valence_offset_eV": "The film's valence edge less the substrate's.", "conduction_offset_eV": "The film's conduction edge less the substrate's.", "work_of_separation_J_per_m2": "The energy to part the interface into two relaxed slabs, with the film still strained.", "shortest_distance_across_A": "The shortest distance between an atom of the substrate and one of the film.", "interface_dipole_eV": "How far joining raises the film's levels against the substrate's, from where a common vacuum level puts them."}, "search": ["the learned potential PET-MAD, with D3's dispersion, relaxed 32 placings, and has a work of separation of 2.87 J/m² for this one", "Ga₂O₃ ends, before relaxing and in one cell of its face, in Ga, O₃ at 0.8 Å, Ga at 1.6 Å, Ga at 2.2 Å", "MgTiO₃ ends, before relaxing and in one cell of its face, in Mg, O₃ at 0.9 Å, Ti at 1.7 Å, Ti at 2.3 Å"], "other_endings": [], "bonding": "shortest distance across 2.07 Å (Mg–O, the film's atom first); contacts within 1.17 times their covalent radii and 0.7 Å of both atoms' shortest: Mg–O 13.9 per nm² at 2.07 Å, O–Ga 13.9 per nm² at 2.19–2.20 Å", "structure": {"cell_A": [[4.985, 0.0, 0.0], [-2.493, 4.318, 0.0], [0.0, 0.0, 48.0]], "symbols": "Ga O O O Ga Ga O O O Ga Ga O O O Ga Ga O O O Ga Ga O O O Ga Ga O O O Ga Ga O O O Ga Ga O O O Ga Mg O O O Ti Ti O O O Mg Mg O O O Ti Ti O O O Mg Mg O O O Ti Ti O O O Mg Mg O O O Ti Ti O O O Mg", "substrate_atoms": 40, "positions_from_the_learned_potential_A": [[-0.0, 2.88, 6.66], [1.77, 2.94, 6.8], [1.55, 0.06, 6.8], [4.15, 1.32, 6.8], [2.49, 1.44, 7.69], [4.98, 0.0, 8.04], [3.26, 2.78, 9.04], [0.95, 1.43, 9.04], [3.27, 0.11, 9.04], [-0.0, 2.88, 9.89], [2.49, 1.44, 10.45], [-0.76, 1.57, 11.29], [1.51, 2.88, 11.29], [-0.76, 4.19, 11.29], [2.49, 4.32, 12.11], [-0.0, 2.88, 12.7], [0.76, 1.31, 13.52], [0.98, 4.32, 13.52], [3.25, 3.01, 13.52], [2.49, 1.44, 14.35], [2.49, 4.32, 14.94], [1.74, 0.13, 15.76], [4.01, 1.44, 15.76], [1.74, 2.75, 15.76], [-0.0, 2.88, 16.58], [2.49, 1.44, 17.17], [0.76, 4.19, 17.99], [-1.51, 2.88, 17.99], [0.76, 1.57, 17.99], [0.0, 0.0, 18.81], [0.0, 2.88, 19.41], [1.74, 3.0, 20.23], [1.52, 0.01, 20.23], [4.22, 1.31, 20.23], [2.49, 1.44, 21.07], [0.0, 0.0, 21.63], [3.26, 2.77, 22.46], [0.96, 1.43, 22.46], [3.27, 0.11, 22.46], [0.0, 2.88, 23.18], [2.5, 1.43, 41.34], [0.65, 1.38, 40.95], [-1.61, 3.06, 40.95], [0.97, 4.18, 40.95], [0.01, 2.87, 40.11], [-2.49, 4.31, 39.61], [-0.71, 1.5, 38.73], [-0.83, 4.18, 38.73], [1.56, 2.95, 38.73], [2.5, 1.44, 37.77], [0.01, 2.88, 37.24], [3.19, 2.8, 36.3], [3.34, 0.16, 36.3], [0.97, 1.35, 36.3], [-2.49, 4.31, 35.48], [2.5, 1.44, 34.88], [1.81, 2.95, 34.05], [4.15, 1.28, 34.05], [1.53, 0.08, 34.05], [0.01, 2.88, 33.14], [-2.49, 4.31, 32.57], [0.69, 4.24, 31.66], [0.85, 1.6, 31.66], [-1.52, 2.79, 31.65], [2.5, 1.44, 30.83], [0.01, 2.88, 30.23], [1.81, 0.07, 29.41], [1.66, 2.72, 29.41], [4.03, 1.52, 29.41], [-2.49, 4.32, 28.48], [2.5, 1.44, 27.93], [0.7, 1.35, 27.0], [-1.67, 3.03, 27.0], [0.98, 4.24, 27.0], [0.0, 2.88, 26.2], [-2.49, 4.32, 25.58], [-0.67, 1.53, 24.78], [-0.82, 4.13, 24.78], [1.5, 2.96, 24.78], [2.5, 1.44, 23.85]], "relaxed_positions_A": [[-0.0, 2.88, 6.66], [1.77, 2.94, 6.8], [1.55, 0.06, 6.8], [4.15, 1.32, 6.8], [2.49, 1.44, 7.69], [4.98, 0.0, 8.04], [3.26, 2.78, 9.04], [0.95, 1.43, 9.04], [3.27, 0.11, 9.04], [-0.0, 2.88, 9.89], [2.49, 1.44, 10.45], [-0.76, 1.57, 11.29], [1.51, 2.88, 11.29], [-0.76, 4.19, 11.29], [2.49, 4.32, 12.11], [0.0, 2.88, 12.7], [0.76, 1.31, 13.52], [0.98, 4.32, 13.52], [3.25, 3.01, 13.52], [2.49, 1.44, 14.35], [2.49, 4.32, 14.94], [1.74, 0.13, 15.76], [4.01, 1.44, 15.76], [1.74, 2.75, 15.76], [0.0, 2.88, 16.58], [2.49, 1.44, 17.17], [0.76, 4.19, 17.99], [-1.51, 2.88, 17.99], [0.76, 1.57, 17.99], [0.0, -0.0, 18.8], [0.0, 2.88, 19.41], [1.74, 3.0, 20.22], [1.52, 0.01, 20.22], [4.22, 1.31, 20.22], [2.49, 1.44, 21.06], [0.0, -0.0, 21.62], [3.26, 2.77, 22.46], [0.96, 1.43, 22.46], [3.27, 0.11, 22.46], [0.0, 2.88, 23.18], [2.5, 1.44, 41.35], [0.65, 1.38, 40.96], [-1.61, 3.06, 40.96], [0.97, 4.18, 40.96], [0.0, 2.87, 40.11], [-2.49, 4.31, 39.61], [-0.71, 1.5, 38.74], [-0.83, 4.18, 38.74], [1.55, 2.95, 38.74], [2.5, 1.44, 37.78], [0.0, 2.88, 37.25], [3.18, 2.8, 36.31], [3.34, 0.16, 36.31], [0.97, 1.35, 36.31], [-2.49, 4.32, 35.49], [2.5, 1.44, 34.89], [1.81, 2.95, 34.06], [4.15, 1.28, 34.06], [1.53, 0.09, 34.06], [0.0, 2.88, 33.15], [-2.49, 4.32, 32.58], [0.69, 4.24, 31.66], [0.84, 1.6, 31.66], [-1.52, 2.79, 31.66], [2.5, 1.44, 30.84], [0.0, 2.88, 30.24], [1.81, 0.07, 29.42], [1.66, 2.72, 29.42], [4.03, 1.52, 29.42], [-2.49, 4.32, 28.49], [2.5, 1.44, 27.93], [0.7, 1.35, 27.0], [-1.66, 3.03, 27.0], [0.97, 4.24, 27.0], [0.0, 2.88, 26.2], [-2.49, 4.32, 25.58], [-0.67, 1.53, 24.77], [-0.82, 4.13, 24.77], [1.51, 2.97, 24.77], [2.5, 1.44, 23.85]], "largest_force_eV_per_A": 0.011}, "run_times": ["structure search with the learned potential PET-MAD and D3 (80 atoms): 133 s on 16 vCPUs (AMD EPYC).", "r²SCAN+rVV10 potentials and edges of a bulk crystal in our DFT code, 2 runs (10 atoms): 5 s each on 16 vCPUs (AMD EPYC).", "HSE06 band edges of a bulk crystal in our DFT code, 2 runs (10 atoms): 7 s each on 16 vCPUs (AMD EPYC).", "r²SCAN+rVV10 relaxation of a slab in our DFT code, 3 runs (40 to 80 atoms): 35 to 81 s each on 16 vCPUs (AMD EPYC, Intel Xeon).", "r²SCAN+rVV10 single point of a slab in our DFT code, 3 runs (40 to 80 atoms): 24 to 59 s each on 16 vCPUs (AMD EPYC, Intel Xeon)."]}